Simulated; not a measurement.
{"material": "P2₁ Te₂O₅(10-1) on Pn-3m SiC₂N₄(111)", "family": "junctions of semiconductors and insulators", "design": {"substrate": "SiC2N4", "film": "Te2O5", "fit": 1}, "method": "One abrupt interface between two stoichiometric slabs in vacuum, at 0 K, with the film strained to the substrate. Indices are on the axes of each space group's standard setting. Each crystal was relaxed beforehand in r²SCAN+rVV10 in VASP. The learned potential PET-MAD ranked its faces and endings, and with D3 chose the arrangement, and but for magnetic metals and some other magnets set the film's thinning and inner displacements and each slab's far face, which DFT holds as they are. r²SCAN+rVV10 in our DFT code (PAW, 480 eV, dipole correction) relaxed up to 6 Å on each side of the interface, and the same atoms of each slab alone, for up to three pairs of endings. The values are those of the pair with the highest work of separation less the cost of its two cuts, which is the potential's less what the bare slabs gain in DFT. Band edges are those of the unstrained bulk crystals in HSE06, plus any spin–orbit shift from r²SCAN in VASP, lined up by the atoms' potentials in each slab's middle, and followed to the interface along any field there.", "check_against_measurements": {"summary": "The valence offsets were compared with published measurements on 103 pairs, whatever face was measured, and the conduction offsets on 40, many of them derived from measured gaps. They were 0.91 and 0.93 eV off (root mean square). Half of the valence offsets were within 0.38 eV, but 19 missed by over 1 eV, and the worst by 3.9 eV. Sorted afterwards, those with a face that is said to be made neutral by a partly filled plane, or with a warning of a field, did no better than predicting no change, and those with a gap of over 6 eV were about 1.2 eV off. The work and the dipole are unchecked. About a fifth of the library was added after this comparison: most of its magnets, ordered alloys and semimetals, every crystal of over 24 atoms, and those with Pr, Nd or a noble gas.", "properties": {"valence offset": {"bar": "missed, with a mean error in a change of 0.92 eV, against a bar of 0.35 and 1.76 for predicting no change", "least_change_taken_as_resolved": "0.95 eV"}, "conduction offset": {"bar": "missed, with a mean error in a change of 0.70 eV, against a bar of 0.35 and 1.42 for predicting no change", "least_change_taken_as_resolved": "0.95 eV"}}}, "warnings": ["Nothing tests how far the two crystals would react in time, or whether this interface could be grown. Other faces, endings or oxygen contents can give very different values."], "caution": "Some of these results are doubtful; see the notes after them.", "substrate": {"formula": "SiC2N4", "space_group": "Pn-3m", "lattice_lengths_A": [6.639, 6.639, 6.639], "face": "(111)", "cells_in_the_ending": 1, "outer_planes_before_relaxing": "SiN, N₃ at 0.8 Å, C₄ at 1.2 Å, N₃ at 1.6 Å", "on_the_relaxed_bare_face": "each element's outermost atom lies at a depth of 0.0 Å for N, 0.7 Å for C and 0.9 Å for Si", "hse06_gap_eV": 5.56, "r2scan_rvv10_gap_without_spin_orbit_coupling_eV": 4.79, "spin_orbit_coupling_included": false, "bare_ionisation_energy_eV": 7.37, "bare_electron_affinity_eV": 1.8}, "film": {"formula": "Te2O5", "space_group": "P2_1", "lattice_lengths_A": [5.371, 4.681, 7.903], "face": "(10-1)", "cells_in_the_ending": 1, "outer_planes_before_relaxing": "O₂, Te₂ at 0.9 Å, O₂ at 1.5 Å, O at 1.9 Å", "on_the_relaxed_bare_face": "each element's outermost atom lies at a depth of 0.0 Å for O and 1.0 Å for Te", "note": "The lattice lengths are the unstrained crystal's, and the bare levels the strained film's.", "hse06_gap_eV": 3.33, "r2scan_rvv10_gap_without_spin_orbit_coupling_eV": 2.56, "spin_orbit_coupling_included": true, "bare_ionisation_energy_eV": 8.47, "bare_electron_affinity_eV": 5.14}, "fit": "2 cells of Te₂O₅(10-1) on 1 of SiC₂N₄(111), with [010] along [10-1], in 76.4 Å² and 182 atoms; the film is strained by +0.3% and −2.2% in the plane and −0.5% along its normal", "values": {"valence_offset_eV": -1.1, "conduction_offset_eV": -3.33, "work_of_separation_J_per_m2": 0.81, "shortest_distance_across_A": 1.65, "interface_dipole_eV": -0.0, "alignment": "staggered (type II), with the lower conduction edge in Te₂O₅ and the higher valence edge in SiC₂N₄"}, "standard_errors": {}, "definitions": {"valence_offset_eV": "The film's valence edge less the substrate's.", "conduction_offset_eV": "The film's conduction edge less the substrate's.", "work_of_separation_J_per_m2": "The energy to part the interface into two relaxed slabs, with the film still strained.", "shortest_distance_across_A": "The shortest distance between an atom of the substrate and one of the film.", "interface_dipole_eV": "How far joining raises the film's levels against the substrate's, from where a common vacuum level puts them."}, "search": ["the learned potential PET-MAD, with D3's dispersion, relaxed 32 placings, and has a work of separation of 0.87 J/m² for this one", "SiC₂N₄ ends, before relaxing and in one cell of its face, in SiN, N₃ at 0.8 Å, C₄ at 1.2 Å, N₃ at 1.6 Å", "Te₂O₅ ends, before relaxing and in one cell of its face, in O₂, Te₂ at 0.9 Å, O₂ at 1.5 Å, O at 1.9 Å", "Te₂O₅ is chiral, and the search may have laid it in either hand"], "other_endings": [], "bonding": "shortest distance across 1.65 Å (O–Si, the film's atom first); contacts within 1.17 times their covalent radii and 0.7 Å of both atoms' shortest: O–Si 1.3 per nm² at 1.65 Å, Te–N 1.3 per nm² at 2.05 Å", "structure": {"cell_A": [[9.39, 0.0, 0.0], [-4.695, 8.132, 0.0], [0.0, 0.0, 51.2]], "symbols": "N Si N N N C C C C N N N Si N N Si N N N C C C C N N N Si N N Si N N N C C C C N N N Si N N Si N N N C C C C N N N Si N N Si N N N C C C C N N N Si N O O Te Te O O O O O O Te Te O O O O Te Te O O O O O O Te Te O O O O Te Te O O O O O O Te Te O O O O Te Te O O O O O O Te Te O O O O Te Te O O O O O O Te Te O O O O Te Te O O O O O O Te Te O O O O Te Te O O O O O O Te Te O O O O Te Te O O O O O O Te Te O O", "substrate_atoms": 70, "positions_from_the_learned_potential_A": [[8.79, 0.7, 6.82], [-0.21, 5.19, 8.29], [1.42, 5.08, 8.27], [-1.15, 3.87, 8.05], [-0.93, 6.67, 8.29], [9.08, 0.36, 7.91], [2.34, 4.25, 8.31], [7.08, 3.46, 8.12], [-0.66, 7.87, 8.39], [3.28, 3.53, 8.33], [6.0, 3.0, 8.13], [4.19, 0.91, 8.44], [4.55, 2.52, 8.88], [-4.59, 8.11, 9.05], [4.72, 2.71, 10.5], [-4.69, 8.13, 10.68], [-3.33, 7.35, 11.33], [3.33, 7.35, 11.32], [-0.0, 1.57, 11.32], [4.69, 2.71, 11.7], [-2.35, 6.78, 11.7], [2.35, 6.78, 11.7], [-0.0, 2.71, 11.7], [-1.37, 6.21, 12.1], [1.37, 6.21, 12.1], [-0.0, 3.84, 12.1], [0.0, 5.42, 12.66], [4.69, 2.71, 12.9], [0.0, 5.42, 14.33], [4.69, 2.71, 14.57], [6.06, 1.92, 15.13], [3.33, 1.92, 15.13], [4.69, 4.29, 15.13], [0.0, 5.42, 15.53], [7.04, 1.36, 15.53], [2.35, 1.36, 15.53], [4.69, 5.42, 15.53], [8.02, 0.79, 15.93], [1.37, 0.79, 15.93], [4.69, 6.55, 15.93], [0.0, 0.0, 16.49], [0.0, 5.42, 16.73], [0.0, 0.0, 18.16], [-0.0, 5.42, 18.41], [1.37, 4.63, 18.96], [-1.37, 4.63, 18.96], [0.0, 7.0, 18.96], [0.0, 0.0, 19.37], [2.35, 4.07, 19.37], [-2.35, 4.07, 19.37], [4.69, -0.0, 19.37], [3.33, 3.5, 19.75], [6.06, 3.5, 19.77], [4.68, 1.14, 19.73], [4.69, 2.7, 20.34], [0.04, 0.08, 20.56], [4.66, 2.64, 22.03], [4.26, 7.88, 22.14], [5.38, 6.74, 22.75], [2.68, 7.27, 22.07], [-0.36, 1.23, 22.98], [5.31, 3.04, 22.97], [-2.91, 6.29, 22.54], [1.76, 6.71, 22.63], [-0.27, 2.43, 22.9], [-1.82, 5.8, 22.34], [0.83, 6.17, 23.16], [-0.13, 3.63, 22.89], [-0.56, 5.22, 23.32], [5.92, 3.52, 23.89], [-3.52, 7.26, 43.97], [0.75, 4.44, 44.38], [4.59, 0.61, 43.38], [0.33, 5.69, 43.18], [2.9, 1.4, 42.71], [-1.03, 7.07, 42.93], [3.69, 4.52, 42.32], [1.35, 5.87, 41.58], [1.6, 3.19, 41.36], [0.54, 0.71, 41.53], [2.64, 4.7, 40.72], [2.22, 1.43, 40.86], [-1.18, 6.24, 40.09], [3.72, 3.28, 39.88], [1.39, 4.75, 39.19], [1.13, 1.84, 39.03], [-0.2, 6.66, 38.31], [0.3, 3.35, 38.32], [-1.9, 7.28, 37.72], [3.94, 4.88, 37.8], [3.79, 2.21, 37.33], [1.39, 3.66, 36.77], [1.62, 0.99, 36.32], [5.24, 6.63, 36.37], [2.64, 2.55, 35.8], [-2.5, 7.37, 35.77], [3.44, 4.13, 35.18], [3.76, 1.16, 34.94], [1.35, 2.67, 34.31], [-3.45, 7.88, 34.0], [4.49, 4.58, 33.41], [0.3, 1.26, 33.42], [2.8, 5.19, 32.82], [3.94, 2.79, 32.9], [3.79, 0.13, 32.43], [1.39, 1.57, 31.87], [-3.08, 7.03, 31.42], [0.54, 4.54, 31.47], [2.64, 0.47, 30.9], [2.2, 5.28, 30.87], [3.5, 1.99, 30.19], [-0.95, 7.22, 29.99], [1.41, 0.54, 29.34], [1.16, 5.72, 29.09], [4.54, 2.4, 28.42], [4.99, 7.3, 28.51], [2.89, 3.13, 27.71], [3.98, 0.65, 27.82], [-0.97, 6.13, 27.52], [-3.38, 7.49, 26.88], [1.33, 4.93, 26.29], [0.5, 2.52, 26.51], [-2.02, 6.45, 25.99], [2.22, 3.23, 25.86], [-1.68, 7.77, 24.82], [3.54, 4.73, 25.27], [1.17, 7.26, 43.97], [5.44, 4.44, 44.38], [-0.1, 0.61, 43.38], [5.02, 5.69, 43.18], [7.6, 1.4, 42.71], [3.66, 7.07, 42.93], [-1.0, 4.52, 42.32], [-3.34, 5.87, 41.58], [6.3, 3.19, 41.36], [5.24, 0.71, 41.53], [-2.06, 4.7, 40.72], [6.91, 1.43, 40.86], [3.51, 6.24, 40.09], [-0.97, 3.28, 39.88], [6.08, 4.75, 39.19], [5.82, 1.84, 39.03], [4.49, 6.66, 38.31], [4.99, 3.35, 38.32], [2.8, 7.28, 37.72], [-0.76, 4.88, 37.8], [-0.9, 2.21, 37.33], [6.09, 3.66, 36.77], [6.31, 0.99, 36.32], [0.54, 6.63, 36.37], [7.33, 2.55, 35.8], [2.2, 7.37, 35.77], [-1.25, 4.13, 35.18], [8.45, 1.16, 34.94], [6.05, 2.67, 34.31], [1.24, 7.88, 34.0], [-0.2, 4.58, 33.41], [4.99, 1.26, 33.42], [-1.9, 5.19, 32.82], [-0.76, 2.79, 32.9], [8.49, 0.13, 32.43], [6.09, 1.57, 31.87], [1.62, 7.03, 31.42], [5.24, 4.54, 31.47], [7.33, 0.47, 30.9], [-2.5, 5.28, 30.87], [8.17, 1.98, 30.23], [3.74, 7.21, 30.02], [6.07, 0.54, 29.33], [5.88, 5.75, 29.09], [-0.25, 2.48, 28.37], [0.31, 7.27, 28.48], [7.47, 3.14, 27.77], [8.64, 0.66, 27.86], [3.72, 6.11, 27.63], [1.36, 7.47, 26.87], [6.23, 4.94, 26.21], [5.18, 2.47, 26.44], [2.71, 6.29, 26.04], [6.81, 3.11, 25.75], [3.19, 7.59, 24.89], [-1.02, 5.12, 24.88]], "relaxed_positions_A": [[8.79, 0.7, 6.82], [-0.21, 5.19, 8.29], [1.42, 5.08, 8.27], [-1.15, 3.87, 8.05], [-0.93, 6.67, 8.29], [9.08, 0.36, 7.91], [2.34, 4.25, 8.31], [7.08, 3.46, 8.12], [-0.66, 7.87, 8.39], [3.28, 3.53, 8.33], [6.0, 3.0, 8.13], [4.19, 0.91, 8.44], [4.55, 2.52, 8.88], [-4.59, 8.11, 9.05], [4.72, 2.71, 10.5], [-4.69, 8.13, 10.68], [-3.33, 7.35, 11.33], [3.33, 7.35, 11.32], [-0.0, 1.57, 11.32], [4.69, 2.71, 11.7], [-2.35, 6.78, 11.7], [2.35, 6.78, 11.7], [0.0, 2.71, 11.7], [-1.37, 6.21, 12.1], [1.37, 6.21, 12.1], [0.0, 3.84, 12.1], [0.0, 5.42, 12.66], [4.69, 2.71, 12.9], [0.0, 5.42, 14.33], [4.69, 2.71, 14.57], [6.06, 1.92, 15.13], [3.33, 1.92, 15.13], [4.69, 4.29, 15.13], [0.0, 5.42, 15.53], [7.04, 1.36, 15.53], [2.35, 1.36, 15.53], [4.69, 5.42, 15.53], [8.02, 0.79, 15.93], [1.37, 0.79, 15.93], [4.69, 6.55, 15.93], [0.0, 0.0, 16.49], [0.0, 5.42, 16.73], [0.0, 0.0, 18.16], [0.0, 5.42, 18.41], [1.37, 4.63, 18.96], [-1.37, 4.63, 18.96], [0.0, 7.0, 18.96], [0.0, 0.0, 19.37], [2.35, 4.07, 19.37], [-2.35, 4.07, 19.37], [4.69, 0.0, 19.37], [3.33, 3.5, 19.76], [6.06, 3.5, 19.77], [4.69, 1.13, 19.76], [4.69, 2.71, 20.34], [0.04, 0.06, 20.56], [4.66, 2.7, 22.02], [4.26, 7.84, 22.14], [5.41, 6.75, 22.75], [2.72, 7.16, 22.08], [-0.43, 1.19, 22.98], [5.29, 3.08, 22.99], [-2.88, 6.29, 22.56], [1.79, 6.63, 22.65], [-0.3, 2.38, 22.96], [-1.8, 5.77, 22.37], [0.86, 6.11, 23.21], [-0.13, 3.58, 23.0], [-0.54, 5.19, 23.35], [5.86, 3.52, 23.96], [-3.51, 7.26, 43.97], [0.76, 4.43, 44.39], [4.61, 0.61, 43.38], [0.34, 5.68, 43.18], [2.92, 1.4, 42.71], [-1.02, 7.06, 42.94], [3.7, 4.52, 42.32], [1.36, 5.87, 41.59], [1.62, 3.19, 41.37], [0.55, 0.71, 41.54], [2.65, 4.7, 40.72], [2.23, 1.43, 40.86], [-1.17, 6.24, 40.1], [3.73, 3.28, 39.89], [1.4, 4.75, 39.2], [1.14, 1.84, 39.04], [-0.19, 6.66, 38.31], [0.31, 3.35, 38.32], [-1.88, 7.28, 37.72], [3.95, 4.87, 37.81], [3.8, 2.21, 37.33], [1.4, 3.65, 36.78], [1.63, 0.99, 36.33], [5.25, 6.62, 36.38], [2.65, 2.55, 35.81], [-2.49, 7.37, 35.78], [3.45, 4.13, 35.18], [3.77, 1.15, 34.94], [1.36, 2.66, 34.32], [-3.44, 7.88, 34.0], [4.5, 4.57, 33.41], [0.31, 1.26, 33.42], [2.81, 5.19, 32.82], [3.95, 2.78, 32.9], [3.8, 0.12, 32.43], [1.4, 1.57, 31.87], [-3.07, 7.03, 31.43], [0.56, 4.53, 31.47], [2.65, 0.46, 30.91], [2.21, 5.28, 30.87], [3.5, 1.96, 30.19], [-0.94, 7.22, 29.99], [1.43, 0.52, 29.36], [1.16, 5.72, 29.11], [4.54, 2.4, 28.38], [5.0, 7.29, 28.53], [2.87, 3.09, 27.7], [4.01, 0.65, 27.83], [-0.94, 6.13, 27.53], [-3.37, 7.48, 26.91], [1.32, 4.93, 26.29], [0.49, 2.53, 26.52], [-2.02, 6.45, 26.02], [2.2, 3.23, 25.87], [-1.65, 7.78, 24.89], [3.55, 4.72, 25.35], [1.18, 7.26, 43.97], [5.46, 4.43, 44.39], [-0.09, 0.61, 43.38], [5.04, 5.68, 43.18], [7.61, 1.4, 42.71], [3.68, 7.06, 42.94], [-0.99, 4.52, 42.32], [-3.33, 5.87, 41.59], [6.31, 3.19, 41.37], [5.25, 0.71, 41.54], [-2.05, 4.7, 40.72], [6.92, 1.43, 40.86], [3.52, 6.24, 40.1], [-0.96, 3.28, 39.89], [6.09, 4.75, 39.2], [5.84, 1.84, 39.04], [4.5, 6.66, 38.31], [5.0, 3.35, 38.32], [2.81, 7.28, 37.72], [-0.74, 4.87, 37.81], [-0.89, 2.21, 37.33], [6.1, 3.65, 36.78], [6.32, 0.99, 36.33], [0.56, 6.62, 36.38], [7.34, 2.55, 35.81], [2.21, 7.37, 35.78], [-1.24, 4.13, 35.18], [8.46, 1.15, 34.94], [6.06, 2.66, 34.32], [1.25, 7.88, 34.0], [-0.19, 4.57, 33.41], [5.0, 1.26, 33.42], [-1.88, 5.19, 32.82], [-0.74, 2.78, 32.9], [8.5, 0.12, 32.43], [6.1, 1.57, 31.87], [1.63, 7.03, 31.43], [5.25, 4.53, 31.47], [7.34, 0.46, 30.91], [-2.49, 5.28, 30.87], [8.18, 1.96, 30.24], [3.75, 7.22, 30.04], [6.09, 0.52, 29.35], [5.88, 5.76, 29.12], [-0.26, 2.48, 28.36], [0.32, 7.27, 28.5], [7.46, 3.11, 27.8], [8.68, 0.66, 27.88], [3.74, 6.1, 27.67], [1.4, 7.46, 26.92], [6.24, 4.94, 26.26], [5.16, 2.48, 26.45], [2.72, 6.27, 26.08], [6.79, 3.13, 25.74], [3.21, 7.54, 24.94], [-1.03, 5.12, 24.92]], "largest_force_eV_per_A": 0.011}, "notes_on_the_results": {"warnings": ["The slab of SiC₂N₄ carries a field, by which its levels are put 0.29 eV higher at the interface than in its middle. The values are less sure for that.", "Alone, the slab of SiC₂N₄ has states deep in its gap, as a face that isn't fully reconstructed does. Its bare levels, the dipole and the work may therefore be far from a real surface's, and so may the line-up where the crystals hardly bond.", "The joined cell has rearranged, moving an atom of N in SiC₂N₄ by 1.5 Å, and another search could end elsewhere.", "Alone, the slab of SiC₂N₄ has rearranged, moving an atom of N by 2.8 Å. Its bare levels are that slab's, and the work is measured against it."]}, "run_times": ["structure search with the learned potential PET-MAD and D3 (182 atoms): 701 s on 16 vCPUs (Intel Xeon).", "r²SCAN+rVV10 potentials and edges of a bulk crystal in our DFT code, 2 runs (14 atoms): 5 to 13 s each on 16 vCPUs (AMD EPYC).", "HSE06 band edges of a bulk crystal in our DFT code, 2 runs (14 atoms): 7 to 17 s each on 16 vCPUs (AMD EPYC).", "r²SCAN+rVV10 relaxation of a slab in our DFT code, 3 runs (70 to 182 atoms): 51 to 457 s each on 16 vCPUs (AMD EPYC).", "r²SCAN+rVV10 single point of a slab in our DFT code, 3 runs (70 to 182 atoms): 53 to 674 s each on 16 vCPUs (AMD EPYC, Intel Xeon)."]}